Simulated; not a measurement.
{"material": "amorphous Ge₁₆Sb₁₂Ga₁₁Se₆₁", "family": "chalcogenide glasses", "design": {"Ge": 16, "As": 0, "Sb": 12, "Si": 0, "Ga": 11, "chalcogens": {"Se": 100}}, "nominal_atomic_percent": {"Ge": 16, "Sb": 12, "Ga": 11, "Se": 61.0}, "method": "One small cell of this glass, which a learned potential quenched from the melt. r²SCAN-D3 in the DFT code relaxed the atoms without spin, in a cell whose volume the potential had set, and HSE06 was run on the result. A gap lies between a cell's highest filled and lowest empty levels at Γ. The gap without tail states leaves about four orbitals per hundred atoms out of each band. The formation energy is from the elements' crystals, with no correction. The quench is many orders of magnitude faster than any real melt's, and the glass has no hydrogen or pores, so a deposited film may be denser or lighter. This composition may crystallise or unmix when it is really melted. In tests r²SCAN-D3 lowered the potential's resting cells by 20 to 75 meV/atom, so the potential's structures are approximate.", "check_against_measurements": "None of these values has been checked against measurements.", "atoms_in_the_cell": {"Ga": 9, "Ge": 13, "Sb": 9, "Se": 48}, "shows_crystalline_order": false, "formation_energy_ev_per_atom": -0.287, "r2scan_gap_ev": 0.337, "r2scan_gap_without_tail_states_ev": 1.491, "hse06_gap_ev": 0.575, "hse06_gap_without_tail_states_ev": 1.936, "relaxation": {"converged": true, "steps": 24, "energy_change_ev": -2.345, "largest_force_left_ev_per_angstrom": 0.055}, "structure_from_the_learned_potential": {"cubic_cell_side_angstrom": 13.219, "positions_angstrom": {"Ga": [[3.299, 9.315, 4.294], [10.476, 0.527, 11.191], [9.813, 1.454, 1.427], [1.604, 4.307, 13.036], [0.187, 2.731, 10.363], [2.279, 0.555, 9.599], [12.94, 9.864, 4.755], [1.934, 12.787, 3.434], [3.185, 10.223, 11.181]], "Ge": [[4.696, 1.975, 1.851], [8.815, 8.483, 9.812], [8.267, 3.288, 5.79], [12.372, 2.954, 3.11], [12.088, 9.022, 8.042], [11.389, 4.188, 12.921], [6.254, 6.822, 4.473], [10.038, 10.383, 3.042], [12.302, 6.046, 1.338], [7.6, 4.743, 11.222], [5.542, 7.234, 10.609], [7.568, 0.445, 1.497], [4.916, 12.312, 9.585]], "Sb": [[2.827, 3.531, 4.104], [1.127, 9.243, 1.453], [9.875, 6.331, 7.06], [11.783, 10.469, 11.607], [7.074, 10.141, 5.122], [5.457, 11.557, 3.072], [8.423, 0.314, 8.25], [4.486, 6.345, 0.694], [3.038, 3.638, 7.72]], "Se": [[1.868, 5.106, 5.934], [6.545, 8.712, 9.083], [11.876, 5.238, 3.589], [7.075, 5.532, 6.296], [4.232, 2.279, 5.866], [6.91, 6.875, 12.596], [10.988, 2.903, 10.628], [7.277, 2.586, 7.966], [2.719, 11.398, 8.971], [10.6, 1.52, 3.675], [11.899, 8.385, 0.921], [8.114, 0.316, 10.82], [3.251, 13.219, 1.453], [13.132, 2.676, 0.792], [12.474, 6.911, 7.093], [4.767, 8.138, 5.803], [3.274, 7.787, 11.125], [0.872, 4.948, 10.881], [4.216, 9.375, 2.069], [1.505, 6.036, 1.474], [10.485, 3.858, 6.755], [13.201, 10.787, 6.925], [9.512, 6.184, 9.782], [4.526, 1.404, 9.847], [3.241, 11.631, 5.108], [10.903, 8.685, 4.519], [6.327, 12.048, 7.673], [9.029, 11.864, 4.722], [6.441, 1.043, 3.576], [7.734, 8.31, 3.379], [5.439, 5.224, 2.923], [6.168, 1.496, 13.157], [1.262, 8.066, 4.266], [13.19, 11.398, 2.804], [9.312, 3.676, 0.734], [3.969, 3.955, 12.894], [9.176, 9.637, 11.808], [5.324, 11.221, 11.614], [11.117, 13.117, 0.195], [11.719, 12.285, 9.737], [0.939, 1.963, 8.062], [0.875, 1.737, 4.41], [5.683, 5.077, 9.692], [12.916, 8.56, 10.204], [1.189, 0.991, 11.632], [1.397, 11.015, 12.654], [7.334, 11.325, 1.194], [9.763, 9.632, 7.95]]}}, "structure_relaxed_by_dft": {"cubic_cell_side_angstrom": 13.219, "positions_angstrom": {"Ga": [[2.964, 9.208, 4.309], [10.603, 0.973, 11.173], [9.801, 1.493, 1.523], [1.835, 4.03, 0.146], [0.615, 2.597, 10.562], [2.392, 0.261, 9.832], [12.652, 9.993, 4.381], [1.765, 12.707, 3.155], [3.482, 9.905, 11.282]], "Ge": [[4.733, 1.413, 1.325], [8.79, 8.771, 9.57], [7.937, 3.644, 5.58], [12.461, 2.849, 3.157], [11.882, 9.264, 7.606], [11.563, 4.026, 13.115], [5.889, 6.988, 4.979], [9.793, 11.397, 3.07], [12.464, 5.96, 1.31], [8.092, 3.93, 9.628], [5.887, 6.992, 10.92], [7.693, 0.313, 1.606], [5.215, 12.254, 9.919]], "Sb": [[3.1, 3.376, 4.283], [1.017, 9.08, 1.181], [9.759, 6.534, 7.008], [11.632, 10.788, 11.276], [6.671, 10.445, 5.558], [5.304, 11.519, 3.126], [8.677, 0.577, 8.118], [4.725, 6.787, 1.023], [3.236, 3.399, 7.88]], "Se": [[2.039, 4.869, 6.043], [6.459, 8.507, 9.185], [11.724, 5.108, 3.464], [6.601, 5.528, 6.665], [4.188, 1.837, 6.057], [6.949, 7.382, 13.068], [11.478, 3.285, 10.785], [7.004, 2.559, 7.668], [3.172, 11.255, 9.062], [10.745, 1.388, 3.713], [11.818, 8.089, 0.571], [8.281, 1.322, 10.567], [3.312, 12.713, 1.242], [13.217, 2.436, 0.873], [12.281, 7.086, 6.777], [4.222, 8.228, 6.097], [3.563, 7.523, 11.152], [1.645, 4.634, 11.101], [4.066, 9.255, 2.053], [1.586, 5.87, 1.625], [10.228, 4.048, 6.621], [12.92, 11.066, 6.483], [9.652, 6.571, 9.691], [4.57, 1.295, 10.102], [3.013, 11.622, 4.906], [10.484, 9.17, 3.886], [6.854, 11.925, 8.223], [8.433, 12.242, 5.044], [6.062, 1.034, 3.371], [7.447, 8.51, 4.038], [5.469, 5.502, 3.2], [6.414, 1.062, 12.982], [0.9, 8.113, 4.139], [13.133, 11.392, 2.344], [9.362, 3.657, 0.613], [4.13, 3.509, 0.518], [9.06, 10.175, 11.407], [5.494, 11.035, 11.905], [10.896, 13.206, 0.064], [11.476, 12.706, 9.505], [1.136, 1.777, 8.286], [1.008, 1.605, 4.349], [5.85, 4.68, 10.458], [12.708, 8.999, 9.771], [1.104, 0.605, 11.773], [1.444, 10.574, 12.301], [7.645, 11.125, 1.566], [9.542, 9.805, 7.553]]}}, "run_times": ["a learned potential's quench at 0.5 K/ps in LAMMPS, 4 melts to a run, 4 runs (400 atoms): 5,411 to 7,673 s each on 4 vCPUs (AMD EPYC).", "a learned potential's quench of 6 small cells in LAMMPS (80 atoms): 299 s on 4 vCPUs (AMD EPYC).", "r²SCAN-D3 relaxation, 6 runs (77 to 80 atoms): 131 to 530 s each on 16 vCPUs (AMD EPYC).", "r²SCAN-D3 single point, 6 runs (77 to 80 atoms): 8 to 16 s each on 16 vCPUs (AMD EPYC, Intel Xeon).", "HSE06 single point, 6 runs (77 to 80 atoms): 27 to 92 s each on 16 vCPUs (AMD EPYC, Intel Xeon)."]}